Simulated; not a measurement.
{"title": "Diffusion of Rh through NbSi₂, as an interstitial", "series": ["Guests in NbSi₂, between the sites", "Rh in silicides, between the sites"], "method": "Plane-wave PAW DFT in our DFT code, in a neutral periodic cell of the ideal crystal, of fixed size, at 0 K, with no zero-point energy or spin–orbit coupling. The learned potential PET-OMat-S 1.0 proposed starting structures, and gives none of the values. r²SCAN relaxed them with quicker settings: a 2×2×2 k-mesh, a smearing of 0.2 eV, coarser grids, larger cores for a host's late metals, and plane waves that fade out around 390 eV. r²SCAN's energies are single points at those structures, on a 5×5×5 mesh (interpolated from a coarser one) with that cutoff at 450 eV and a search for lower electronic and magnetic states, and are extrapolated from a smearing of 0.1 eV to none. PBEsol, RPBE and optB86b-vdW gave single points on the coarse mesh, with spin only where r²SCAN has moments and with those structures stretched to each one's own lattice, and take r²SCAN's correction for the mesh.", "search": "The potential found 10 forms and tried 31 paths between them. r²SCAN then made 14 relaxations, screened the saddles that could matter by single points, and made 3 climbing-image elastic bands, from bent starts. No saddle's vibrations were calculated. The search lets the guest push out a host atom that stays near, but adds no other defect to the ideal crystal. This is diffusion through the perfect lattice, while in a real film grain boundaries are often much faster.", "definitions": "The migration barrier is the highest saddle of the lowest path found on which the guest can travel without end, over the defect's lowest form. The highest saddle over the guest's own element is the solution energy plus the barrier. The guest comes from face-centred cubic Rh. A relaxation volume is by how much the defect would swell the crystal at a fixed shape (which the bulk modulus also assumes), and directions are on the conventional cell's three axes.", "known_errors": "Interstitials' barriers in compounds haven't been checked against measurements. In tests, a final mesh 1.6 times as dense moved 9 barriers by 0.01 eV on average (0.4% of their size, and 0.03 eV at most), and 21 vacancies' formation energies by 0.03 eV on average (1.4% of their size, and 0.13 eV at most). Cells of twice the size moved 14 barriers by 0.09 eV on average (3.0% of their size, and 0.39 eV at most), and 12 vacancies' formation energies by 0.07 eV on average (2.3% of their size, and 0.29 eV at most). VASP in our DFT code's place moved 7 barriers by 0.01 eV on average (0.3% of their size, and 0.02 eV at most), and 4 vacancies' formation energies by 0.01 eV on average (0.3% of their size, and 0.02 eV at most). The search can miss a lower path or form. Of 53 routes that a test searched again, twice as hard and with other potentials, 4 ended with a saddle or a resting form over 0.1 eV lower, and 2 with one that much higher, by up to 23% of the barrier. ", "host": {"name": "NbSi₂", "structure": "CrSi₂ type", "space_group": "P6_222 (180)", "r²SCAN lattice constants, Å": [4.795, 4.795, 6.582], "r²SCAN bulk modulus, GPa": 185, "supercell": "162 sites, at least 13.16 Å from their images", "formation energy, eV per atom": {"r²SCAN": -0.54, "PBEsol": -0.66, "RPBE": -0.53, "optB86b-vdW": -0.53}, "r²SCAN mean Bader charges, e": {"Nb": 0.9, "Si": -0.45}, "r²SCAN chemical potentials, in eV from the pure elements'": {"Nb-rich": {"Nb": 0.0, "Si": -0.8}, "Si-rich": {"Nb": -1.61, "Si": 0.0}}}, "values": {"migration barrier, eV": {"r²SCAN": 1.78, "PBEsol": 1.71, "RPBE": 1.67, "optB86b-vdW": 1.7}, "solution energy, eV": {"r²SCAN": 1.86, "PBEsol": 2.03, "RPBE": 1.86, "optB86b-vdW": 1.89}, "highest saddle over the guest's own element, eV": {"r²SCAN": 3.65, "PBEsol": 3.74, "RPBE": 3.53, "optB86b-vdW": 3.59}, "directions": "That barrier is for travel along [1 0 0] or any equivalent.", "migration barrier in all three dimensions, eV": {"r²SCAN": 2.11, "PBEsol": 2.11, "RPBE": 2.05, "optB86b-vdW": 2.1}, "agreement": "r²SCAN, PBEsol, RPBE and optB86b-vdW put the migration barrier from 1.67 to 1.78 eV, a spread of 6% of r²SCAN's value."}, "rates": {"about": "Each is log₁₀ of a rate in s⁻¹, as ν exp(−E/kT) with that functional's energy. ν is 3.9 THz, the frequency in a sine-shaped well of the limiting hop's r²SCAN height, length and mass. That leaves out the entropy and the number of equivalent hops, which can add two or more decades, and an error of 0.1 eV is 0.75 decades at 400 °C.", "one interstitial's passages over the highest saddle": {"100 °C": {"r²SCAN": -11.5, "PBEsol": -10.4, "RPBE": -10.0, "optB86b-vdW": -10.4}, "400 °C": {"r²SCAN": -0.8, "PBEsol": -0.2, "RPBE": 0.1, "optB86b-vdW": -0.2}, "800 °C": {"r²SCAN": 4.2, "PBEsol": 4.6, "RPBE": 4.7, "optB86b-vdW": 4.6}}}, "the lowest form, in r²SCAN": {"form": "The guest lies off the sites, 1.79 Å from the nearest.", "guest's nearest atoms' distances, Å": {"Si": [2.2, 2.2, 2.2, 2.2], "Nb": [2.74, 2.74, 2.75, 2.75]}, "guest's Bader charge, e": -2.44, "guest's Bader volume, Å³": 19.3, "guest's moment, μB": 0.0, "relaxation volume, Å³": 20.8, "atoms around the guest (x y z from it, Å)": "Si 1.54 0.84 -1.33; Si -1.53 -0.84 -1.33; Si -1.53 0.83 1.34; Si 1.53 -0.84 1.34; Nb -1.27 2.16 -1.10; Nb 1.28 -2.16 -1.10; Nb 1.27 2.16 1.11; Nb -1.28 -2.16 1.11; Nb 0.00 0.00 -3.26; Nb 0.00 0.00 3.27"}, "the highest saddle, in r²SCAN": {"on a hop in which": "the guest moves 2.4 Å", "guest's nearest atoms' distances, Å": {"Si": [2.19, 2.31, 2.45, 2.71, 2.75], "Nb": [2.58, 2.67]}, "guest's moment, μB": 0.0, "relaxation volume, Å³": 19.4, "atoms around the guest (x y z from it, Å)": "Si -1.57 0.70 -1.35; Si 0.92 -0.80 1.96; Si 1.95 1.42 -0.44; Nb 2.13 -1.40 -0.43; Nb -1.73 0.80 1.88; Si -0.46 -2.64 -0.38; Si 0.72 2.02 1.72; Nb -0.44 2.85 -0.44; Nb -0.42 -1.30 -2.64; Nb -2.85 -1.31 -0.40; Si -1.62 -2.06 1.79; Si 1.93 0.07 -2.59; Si -0.15 1.53 -2.87"}, "path": {"about": "Energies here are r²SCAN's with the quicker settings, over form A, which is the lowest with the final ones. These hops can be repeated without end, and each round advances the guest by 4.79 Å along [1 0 0] on average.", "forms": {"A": {"energy, eV": 0.0, "form": "The guest lies off the sites, 1.79 Å from the nearest."}, "B": {"energy, eV": 0.32, "form": "The guest lies off the sites, 1.71 Å from the nearest."}}, "hops": [{"from": "A", "to": "B", "in which": "the guest moves 2.4 Å", "top, eV": 1.81}, {"from": "B", "to": "A", "in which": "the guest moves 2.4 Å", "top, eV": 1.81}]}, "run_times": ["r²SCAN relaxation of the perfect supercell, in our DFT code (162 atoms): 75 s on 16 vCPUs (AMD EPYC).", "r²SCAN single points at the full cutoff, on the fine mesh with a search for lower electronic states, and on the coarse mesh, in our DFT code, 4 runs (162 to 163 atoms): 39 to 43 s each on one H100.", "single points in PBEsol, RPBE, optB86b-vdW, in our DFT code, 2 runs (162 to 163 atoms): 16 to 25 s each on one H100.", "relaxations of a reference crystal or molecule in each functional, in our DFT code, 8 runs (1 to 9 atoms): 4 to 49 s each on 8 vCPUs (AMD EPYC, AMD EPYC 9755).", "a search for forms and paths with the learned potential PET-OMat-S 1.0, which only proposes structures (163 atoms): 1,076 s on 8 vCPUs (AMD EPYC).", "a stretch of the search for the lowest path, which is many r²SCAN relaxations and elastic bands, in our DFT code (163 atoms): 182 s on one H100."]}